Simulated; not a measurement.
{"material": "P6₃/mmc V₂AlC(0001) on P-4m2 InGaAs₂(100) [zincblende (110)]", "family": "metals on semiconductors and insulators", "design": {"substrate": "InGaAs2", "film": "V2AlC", "fit": 1}, "method": "One abrupt interface between two stoichiometric slabs in vacuum, at 0 K, with the film strained to the substrate. Indices are on the axes of each space group's standard setting. Each crystal was relaxed beforehand in r²SCAN+rVV10 in VASP. The learned potential PET-MAD ranked its faces and endings, and with D3 chose the arrangement, and but for magnetic metals and some other magnets set the film's thinning and inner displacements and each slab's far face, which DFT holds as they are. r²SCAN+rVV10 in our DFT code (PAW, 480 eV, dipole correction) relaxed up to 6 Å on each side of the interface, and the same atoms of each slab alone, for up to three pairs of endings. The values are those of the pair with the highest work of separation less the cost of its two cuts, which is the potential's less what the bare slabs gain in DFT. Band edges are those of the unstrained bulk crystals in HSE06, plus any spin–orbit shift from r²SCAN in VASP, lined up by the atoms' potentials in each slab's middle, and followed to the interface along any field there.", "check_against_measurements": {"summary": "The barriers were compared with published measurements on 249 pairs, whatever face was measured and with a pair's two barriers related by its measured gap, and were 0.45 eV off for electrons and 0.53 for holes (root mean square), with the largest misses on wide gaps. Their differences between two substrates under one metal beat predicting none, though for electrons only narrowly without the gaps of over 5 eV, but those between two metals on one substrate didn't: they were 0.44 eV off against 0.38, though 70% of those measured at 0.2 eV or more had the right sign. The works were compared with those of 62 pairs, mostly from liquid drops on ceramics or glass and then raised by 28% (the median by which the solid metals' calculated surface energies exceed their liquids' measured surface tensions), and were 0.76 J/m² too high on average, most of all on nitrides, SiC and diamond, and their differences were worse than predicting none (1.04 against 0.54 J/m²). The dipole is unchecked. Where two metals' barriers were calculated to differ by 0.65 eV or more, the measured difference was typically a third of that, so a ranking of metals is the calculation's, and may not hold in real contacts. The 25 electron barriers that were calculated at 0.6 eV or less, with 1.5 eV or more for holes, were 0.5 eV too low on average. About a fifth of the library was added after this comparison: most of its magnets, ordered alloys and semimetals, every crystal of over 24 atoms, and those with Pr, Nd or a noble gas. Eleven electron barriers with those metals, seven of them Cr's, were then 0.77 eV off, or 0.43 without Cr on BN, which was 2.2 eV too low. Three more were stopped unfinished.", "properties": {"electron barrier": {"bar": "missed, with an error in a change of substrate of 0.63 eV, against a bar of 0.40 and 1.31 for predicting no change", "least_change_taken_as_resolved": "0.65 eV"}, "hole barrier": {"bar": "missed, with an error in a change of substrate of 0.80 eV, against a bar of 0.40 and 1.71 for predicting no change", "least_change_taken_as_resolved": "0.8 eV"}}, "failed": {"a barrier's change between two metals on one substrate": "an error of 0.44 eV, against a bar of 0.40 and 0.38 for predicting no change", "work of separation": "an error in a change of 1.04 J/m², against a bar of 0.45 and 0.54 for predicting no change"}}, "known_limit": "Against measurements of liquid metals on crystals with a gap, this method's works of separation did worse than predicting no change. They are those of ideal, clean faces, and can be many times the measured ones, above all on diamond, SiC and nitrides.", "warnings": ["Under this face, InGaAs₂'s ordered cell has planes with unlike shares of In and Ga, where a random alloy's are alike. So its bare levels and the values belong to this ordering and ending, and needn't be the alloy's.", "InGaAs₂ is a small ordered cell, which stands for a crystal whose mixed atoms are usually disordered. Its gap and band edges may differ from a random one's by a few tenths of an eV.", "Nothing tests how far the two crystals would react in time, or whether this interface could be grown. Other faces, endings or oxygen contents can give very different values."], "caution": "Some of these results are doubtful; see the notes after them.", "substrate": {"formula": "InGaAs2", "space_group": "P-4m2", "lattice_lengths_A": [4.129, 4.129, 5.929], "face": "(100)", "cells_in_the_ending": 1, "outer_planes_before_relaxing": "GaAs, InAs at 2.1 Å", "on_the_relaxed_bare_face": "each element's outermost atom lies at a depth of 0.0 Å for As, 0.8 Å for Ga and 2.2 Å for In", "hse06_gap_eV": 0.56, "r2scan_rvv10_gap_without_spin_orbit_coupling_eV": 0.33, "spin_orbit_coupling_included": true, "bare_ionisation_energy_eV": 5.18, "bare_electron_affinity_eV": 4.62}, "film": {"formula": "V2AlC", "space_group": "P6_3/mmc", "lattice_lengths_A": [2.88, 2.88, 13.097], "face": "(0001)", "cells_in_the_ending": 1, "outer_planes_before_relaxing": "V, C at 1.1 Å, V at 2.3 Å", "on_the_relaxed_bare_face": "each element's outermost atom lies at a depth of 0.0 Å for V, 1.1 Å for C and 4.5 Å for Al", "note": "The lattice lengths are the unstrained crystal's, and the bare levels the strained film's.", "bare_work_function_eV": 5.13}, "fit": "15 cells of V₂AlC(0001) on 4 of InGaAs₂(100), with [11-20] along [010], in 97.9 Å² and 216 atoms; the film is strained by −4.4% and −4.9% in the plane and +2.4% along its normal", "values": {"electron_barrier_eV": 0.33, "hole_barrier_eV": 0.22, "work_of_separation_J_per_m2": 3.21, "shortest_distance_across_A": 2.36, "interface_dipole_eV": 0.17}, "standard_errors": {}, "definitions": {"electron_barrier_eV": "The substrate's conduction edge less the Fermi level.", "hole_barrier_eV": "The Fermi level less the substrate's valence edge.", "work_of_separation_J_per_m2": "The energy to part the interface into two relaxed slabs, with the film still strained.", "shortest_distance_across_A": "The shortest distance between an atom of the substrate and one of the film.", "interface_dipole_eV": "How far joining raises the film's levels against the substrate's, from where a common vacuum level puts them."}, "search": ["the learned potential PET-MAD, with D3's dispersion, relaxed 64 placings of 4 pairs of endings, and has a work of separation of 3.38 J/m² for this one", "InGaAs₂ ends, before relaxing and in one cell of its face, in GaAs, InAs at 2.1 Å", "V₂AlC ends, before relaxing and in one cell of its face, in V, C at 1.1 Å, V at 2.3 Å", "InGaAs₂'s indices are on its ordered cell's axes, and its (100) is the (110) face of its parent zincblende"], "other_endings": ["in the same DFT with InGaAs₂ ending in InAs, GaAs at 2.1 Å, which ranks 0.27 J/m² behind: electron barrier −0.21 eV, hole barrier 0.76 eV, dipole +0.95 eV and work of separation 2.95 J/m², with a bare ionisation energy of 4.94 eV for InGaAs₂ and V–As nearest across (its joined cell's furthest atom, of As, moved 1.18 Å; less sure, for charge in r²SCAN's own bands, a negative barrier and the start of a reaction or of mixing)"], "bonding": "shortest distance across 2.36 Å (V–As, the film's atom first); contacts within 1.17 times their covalent radii and 0.7 Å of both atoms' shortest: V–As 12.3 per nm² at 2.36–2.80 Å, V–Ga 12.3 per nm² at 2.48–2.91 Å, V–In 3.1 per nm² at 2.82–3.07 Å", "structure": {"cell_A": [[-8.257, 0.0, 0.0], [-4.129, -11.858, 0.0], [0.0, 0.0, 50.4]], "symbols": "In As Ga As In As Ga As In As Ga As In As Ga As In As Ga As In As Ga As In As Ga As In As Ga As In As Ga As In As Ga As In As Ga As In As Ga As In As Ga As In As Ga As In As Ga As In As Ga As In As Ga As In As Ga As In As Ga As In As Ga As In As Ga As In As Ga As In As Ga As In As Ga As Al V C V Al V C V Al V C V Al V C V Al V C V Al V C V Al V C V Al V C V Al V C V Al V C V Al V C V Al V C V Al V C V Al V C V Al V C V Al V C V Al V C V Al V C V Al V C V Al V C V Al V C V Al V C V Al V C V Al V C V Al V C V Al V C V Al V C V Al V C V Al V C V Al V C V", "substrate_atoms": 96, "positions_from_the_learned_potential_A": [[-8.26, -6.35, 7.7], [-6.2, -1.83, 7.06], [-6.19, -2.95, 9.26], [-8.26, -4.32, 9.31], [-8.26, -5.93, 11.4], [-6.19, -1.62, 11.38], [-6.19, -2.96, 13.45], [-8.26, -4.33, 13.45], [-8.26, -5.93, 15.52], [-6.19, -1.6, 15.52], [-6.19, -2.96, 17.58], [-8.26, -4.33, 17.58], [-8.26, -5.93, 19.65], [-6.19, -1.6, 19.65], [-6.19, -2.96, 21.71], [-8.26, -4.33, 21.71], [-8.26, -5.93, 23.77], [-6.19, -1.6, 23.77], [-6.24, -2.92, 25.85], [-8.3, -4.25, 25.81], [-8.19, -5.96, 27.7], [-6.42, -1.47, 27.86], [-5.71, -2.32, 29.98], [-7.67, -5.23, 30.17], [-4.13, -6.35, 7.7], [-2.07, -1.83, 7.06], [-2.06, -2.95, 9.26], [-4.13, -4.32, 9.31], [-4.13, -5.93, 11.4], [-2.06, -1.62, 11.38], [-2.06, -2.96, 13.45], [-4.13, -4.33, 13.45], [-4.13, -5.93, 15.52], [-2.06, -1.6, 15.52], [-2.06, -2.96, 17.58], [-4.13, -4.33, 17.58], [-4.13, -5.93, 19.65], [-2.06, -1.6, 19.65], [-2.06, -2.96, 21.71], [-4.13, -4.33, 21.71], [-4.13, -5.93, 23.77], [-2.06, -1.6, 23.77], [-2.1, -2.91, 25.84], [-4.16, -4.28, 25.85], [-4.06, -6.1, 27.68], [-2.16, -1.67, 28.0], [-3.0, -2.66, 30.04], [-3.97, -5.22, 30.15], [-4.13, -0.42, 7.7], [-6.2, -7.76, 7.06], [-6.19, -8.88, 9.26], [-8.26, -10.25, 9.31], [-4.13, -0.01, 11.4], [-6.19, -7.55, 11.38], [-6.19, -8.89, 13.45], [-8.26, -10.26, 13.45], [-4.13, 0.0, 15.52], [-6.19, -7.53, 15.52], [-6.19, -8.89, 17.58], [-8.26, -10.26, 17.58], [-4.13, 0.0, 19.65], [-6.19, -7.53, 19.65], [-6.19, -8.89, 21.71], [-8.26, -10.26, 21.71], [-4.13, 0.0, 23.77], [-6.19, -7.53, 23.77], [-6.01, -9.12, 25.68], [-8.23, -10.22, 25.77], [-4.21, -0.02, 27.74], [-6.18, -7.58, 27.61], [-6.26, -7.98, 29.96], [-8.47, -10.71, 30.1], [-8.26, -0.42, 7.7], [-10.33, -7.76, 7.06], [-10.32, -8.88, 9.26], [-4.13, -10.25, 9.31], [-8.26, -0.01, 11.4], [-10.32, -7.55, 11.38], [-10.32, -8.89, 13.45], [-4.13, -10.26, 13.45], [0.0, 0.0, 15.52], [-10.32, -7.53, 15.52], [-10.32, -8.89, 17.58], [-4.13, -10.26, 17.58], [0.0, 0.0, 19.65], [-10.32, -7.53, 19.65], [-10.32, -8.89, 21.71], [-4.13, -10.26, 21.71], [0.0, 0.0, 23.77], [-10.32, -7.53, 23.77], [-10.44, -9.07, 25.71], [-4.09, -10.56, 26.07], [-8.45, -0.88, 29.66], [-10.2, -7.61, 27.73], [-10.14, -8.59, 29.93], [-4.28, -9.86, 30.12], [-5.76, -2.7, 43.34], [-4.38, -1.91, 41.13], [-5.76, -1.12, 39.97], [-5.76, -2.7, 38.79], [-4.38, -1.91, 36.61], [-5.76, -2.72, 34.39], [-5.76, -1.11, 33.25], [-4.38, -1.89, 32.09], [-7.13, -5.07, 43.34], [-5.76, -4.28, 41.13], [-7.14, -3.49, 39.97], [-7.13, -5.07, 38.79], [-5.76, -4.29, 36.61], [-7.11, -5.08, 34.39], [-7.14, -3.5, 33.21], [-5.77, -4.29, 31.96], [-8.51, -7.44, 43.34], [-7.13, -6.65, 41.13], [-8.51, -5.86, 39.97], [-8.51, -7.44, 38.79], [-7.14, -6.66, 36.61], [-8.5, -7.44, 34.43], [-8.52, -5.86, 33.25], [-7.15, -6.7, 32.09], [-9.89, -9.81, 43.34], [-8.51, -9.02, 41.13], [-9.89, -8.23, 39.97], [-9.89, -9.82, 38.79], [-8.51, -9.03, 36.61], [-9.87, -9.81, 34.42], [-9.87, -8.22, 33.26], [-8.51, -9.02, 32.04], [-7.13, -0.32, 43.34], [-9.89, -11.4, 41.13], [-11.26, -10.61, 39.97], [-7.13, -0.33, 38.79], [-9.89, -11.4, 36.61], [-7.12, -0.33, 34.44], [-11.26, -10.61, 33.27], [-9.89, -11.4, 32.05], [-3.0, -2.7, 43.34], [-1.63, -1.91, 41.13], [-3.01, -1.12, 39.97], [-3.01, -2.7, 38.79], [-1.63, -1.91, 36.61], [-3.03, -2.7, 34.44], [-3.01, -1.11, 33.27], [-1.62, -1.9, 32.16], [-4.38, -5.07, 43.34], [-3.01, -4.28, 41.13], [-4.38, -3.49, 39.97], [-4.38, -5.07, 38.79], [-3.01, -4.29, 36.61], [-4.4, -5.07, 34.39], [-4.39, -3.49, 33.19], [-2.96, -4.26, 32.13], [-5.76, -7.44, 43.34], [-4.38, -6.65, 41.13], [-5.76, -5.86, 39.97], [-5.76, -7.44, 38.79], [-4.38, -6.66, 36.61], [-5.76, -7.43, 34.42], [-5.76, -5.87, 33.17], [-4.36, -6.67, 32.08], [-7.13, -9.81, 43.34], [-5.76, -9.02, 41.13], [-7.14, -8.23, 39.97], [-7.13, -9.82, 38.79], [-5.76, -9.03, 36.61], [-7.15, -9.82, 34.43], [-7.14, -8.25, 33.27], [-5.74, -9.04, 32.14], [-4.38, -0.32, 43.34], [-7.13, -11.4, 41.13], [-8.51, -10.61, 39.97], [-4.38, -0.33, 38.79], [-7.14, -11.4, 36.61], [-4.39, -0.33, 34.43], [-8.51, -10.62, 33.23], [-7.14, -11.39, 32.08], [-8.51, -2.7, 43.34], [-7.13, -1.91, 41.13], [-8.51, -1.12, 39.97], [-8.51, -2.7, 38.79], [-7.14, -1.91, 36.61], [-8.49, -2.71, 34.45], [-8.51, -1.12, 33.32], [-7.15, -1.88, 32.13], [-9.89, -5.07, 43.34], [-8.51, -4.28, 41.13], [-1.63, -3.49, 39.97], [-9.89, -5.07, 38.79], [-8.51, -4.29, 36.61], [-9.89, -5.08, 34.45], [-1.64, -3.47, 33.32], [-8.55, -4.26, 32.13], [-3.0, -7.44, 43.34], [-9.89, -6.65, 41.13], [-3.01, -5.86, 39.97], [-3.01, -7.44, 38.79], [-9.89, -6.66, 36.61], [-3.01, -7.44, 34.44], [-3.0, -5.87, 33.25], [-9.89, -6.67, 32.08], [-4.38, -9.81, 43.34], [-11.26, -9.02, 41.13], [-4.38, -8.23, 39.97], [-4.38, -9.82, 38.79], [-11.27, -9.03, 36.61], [-4.38, -9.82, 34.45], [-4.38, -8.24, 33.28], [-11.26, -9.02, 32.16], [-1.63, -0.32, 43.34], [-4.38, -11.4, 41.13], [-5.76, -10.61, 39.97], [-1.63, -0.33, 38.79], [-4.38, -11.4, 36.61], [-1.64, -0.33, 34.45], [-5.76, -10.62, 33.28], [-4.39, -11.41, 32.14]], "relaxed_positions_A": [[-8.26, -6.35, 7.7], [-6.2, -1.83, 7.06], [-6.19, -2.95, 9.26], [-8.26, -4.32, 9.31], [-8.26, -5.93, 11.4], [-6.19, -1.62, 11.38], [-6.19, -2.96, 13.45], [-8.26, -4.33, 13.45], [-8.26, -5.93, 15.52], [-6.19, -1.6, 15.52], [-6.19, -2.96, 17.58], [-8.26, -4.33, 17.58], [-8.26, -5.93, 19.65], [-6.19, -1.6, 19.65], [-6.19, -2.96, 21.71], [-8.26, -4.33, 21.71], [-8.26, -5.93, 23.77], [-6.19, -1.6, 23.77], [-6.23, -2.92, 25.85], [-8.3, -4.25, 25.79], [-8.24, -5.97, 27.68], [-6.39, -1.5, 27.88], [-5.64, -2.4, 30.0], [-7.68, -5.27, 30.18], [-4.13, -6.35, 7.7], [-2.07, -1.83, 7.06], [-2.06, -2.95, 9.26], [-4.13, -4.32, 9.31], [-4.13, -5.93, 11.4], [-2.06, -1.62, 11.38], [-2.06, -2.96, 13.45], [-4.13, -4.33, 13.45], [-4.13, -5.93, 15.52], [-2.06, -1.6, 15.52], [-2.06, -2.96, 17.58], [-4.13, -4.33, 17.58], [-4.13, -5.93, 19.65], [-2.06, -1.6, 19.65], [-2.06, -2.96, 21.71], [-4.13, -4.33, 21.71], [-4.13, -5.93, 23.77], [-2.06, -1.6, 23.77], [-2.11, -2.94, 25.84], [-4.17, -4.31, 25.87], [-4.16, -6.12, 27.75], [-2.11, -1.64, 27.96], [-2.98, -2.61, 30.02], [-4.11, -5.09, 30.16], [-4.13, -0.42, 7.7], [-6.2, -7.76, 7.06], [-6.19, -8.88, 9.26], [-8.26, -10.25, 9.31], [-4.13, -0.01, 11.4], [-6.19, -7.55, 11.38], [-6.19, -8.89, 13.45], [-8.26, -10.26, 13.45], [-4.13, 0.0, 15.52], [-6.19, -7.53, 15.52], [-6.19, -8.89, 17.58], [-8.26, -10.26, 17.58], [-4.13, 0.0, 19.65], [-6.19, -7.53, 19.65], [-6.19, -8.89, 21.71], [-8.26, -10.26, 21.71], [-4.13, 0.0, 23.77], [-6.19, -7.53, 23.77], [-6.02, -9.12, 25.68], [-8.26, -10.21, 25.78], [-4.19, -0.04, 27.72], [-6.26, -7.64, 27.64], [-6.57, -8.2, 29.97], [-8.44, -10.66, 30.08], [-8.26, -0.42, 7.7], [-10.33, -7.76, 7.06], [-10.32, -8.88, 9.26], [-4.13, -10.25, 9.31], [-8.26, -0.01, 11.4], [-10.32, -7.55, 11.38], [-10.32, -8.89, 13.45], [-4.13, -10.26, 13.45], [0.0, 0.0, 15.52], [-10.32, -7.53, 15.52], [-10.32, -8.89, 17.58], [-4.13, -10.26, 17.58], [0.0, 0.0, 19.65], [-10.32, -7.53, 19.65], [-10.32, -8.89, 21.71], [-4.13, -10.26, 21.71], [0.0, 0.0, 23.77], [-10.32, -7.53, 23.77], [-10.47, -9.07, 25.71], [-4.11, -10.57, 26.08], [-8.41, -0.83, 29.65], [-10.28, -7.6, 27.73], [-10.15, -8.58, 29.93], [-4.32, -9.82, 30.14], [-5.73, -2.68, 43.36], [-4.36, -1.89, 41.15], [-5.74, -1.1, 39.98], [-5.73, -2.68, 38.81], [-4.36, -1.89, 36.63], [-5.74, -2.7, 34.41], [-5.74, -1.09, 33.24], [-4.36, -1.86, 32.08], [-7.11, -5.05, 43.36], [-5.73, -4.26, 41.15], [-7.11, -3.47, 39.98], [-7.11, -5.05, 38.81], [-5.74, -4.27, 36.63], [-7.1, -5.06, 34.41], [-7.12, -3.47, 33.23], [-5.78, -4.28, 31.99], [-8.49, -7.42, 43.36], [-7.11, -6.63, 41.15], [-8.49, -5.84, 39.98], [-8.49, -7.43, 38.81], [-7.11, -6.64, 36.63], [-8.48, -7.43, 34.43], [-8.49, -5.84, 33.25], [-7.12, -6.67, 32.1], [-9.86, -9.79, 43.36], [-8.49, -9.0, 41.15], [-9.86, -8.22, 39.98], [-9.86, -9.8, 38.81], [-8.49, -9.01, 36.63], [-9.85, -9.8, 34.42], [-9.84, -8.2, 33.25], [-8.47, -9.0, 32.01], [-7.11, -0.3, 43.36], [-9.86, -11.38, 41.15], [-11.24, -10.59, 39.98], [-7.11, -0.31, 38.81], [-9.87, -11.38, 36.63], [-7.1, -0.31, 34.44], [-11.23, -10.58, 33.26], [-9.87, -11.37, 32.03], [-2.98, -2.68, 43.36], [-1.61, -1.89, 41.15], [-2.98, -1.1, 39.98], [-2.98, -2.68, 38.81], [-1.61, -1.89, 36.63], [-3.01, -2.68, 34.44], [-2.99, -1.09, 33.25], [-1.59, -1.87, 32.15], [-4.36, -5.05, 43.36], [-2.98, -4.26, 41.15], [-4.36, -3.47, 39.98], [-4.36, -5.05, 38.81], [-2.98, -4.27, 36.63], [-4.37, -5.05, 34.41], [-4.37, -3.48, 33.2], [-2.96, -4.25, 32.12], [-5.73, -7.42, 43.36], [-4.36, -6.63, 41.15], [-5.74, -5.84, 39.98], [-5.73, -7.43, 38.81], [-4.36, -6.64, 36.63], [-5.74, -7.42, 34.44], [-5.73, -5.85, 33.22], [-4.34, -6.63, 32.1], [-7.11, -9.79, 43.36], [-5.73, -9.0, 41.15], [-7.11, -8.22, 39.98], [-7.11, -9.8, 38.81], [-5.74, -9.01, 36.63], [-7.12, -9.81, 34.43], [-7.12, -8.23, 33.27], [-5.7, -8.98, 32.15], [-4.36, -0.3, 43.36], [-7.11, -11.38, 41.15], [-8.49, -10.59, 39.98], [-4.36, -0.31, 38.81], [-7.11, -11.38, 36.63], [-4.37, -0.31, 34.42], [-8.49, -10.59, 33.22], [-7.11, -11.37, 32.07], [-8.49, -2.68, 43.36], [-7.11, -1.89, 41.15], [-8.49, -1.1, 39.98], [-8.49, -2.68, 38.81], [-7.11, -1.89, 36.63], [-8.48, -2.69, 34.46], [-8.49, -1.1, 33.32], [-7.14, -1.87, 32.13], [-9.86, -5.05, 43.36], [-8.49, -4.26, 41.15], [-1.61, -3.47, 39.98], [-9.86, -5.05, 38.81], [-8.49, -4.27, 36.63], [-9.87, -5.06, 34.43], [-1.62, -3.45, 33.31], [-8.53, -4.23, 32.12], [-2.98, -7.42, 43.36], [-9.86, -6.63, 41.15], [-2.98, -5.84, 39.98], [-2.98, -7.43, 38.81], [-9.87, -6.64, 36.63], [-2.97, -7.42, 34.44], [-2.98, -5.85, 33.24], [-9.86, -6.64, 32.05], [-4.36, -9.79, 43.36], [-11.24, -9.0, 41.15], [-4.36, -8.22, 39.98], [-4.36, -9.8, 38.81], [-11.24, -9.01, 36.63], [-4.35, -9.81, 34.46], [-4.35, -8.22, 33.3], [-11.24, -8.98, 32.15], [-1.6, -0.3, 43.36], [-4.36, -11.38, 41.15], [-5.74, -10.59, 39.98], [-1.61, -0.31, 38.81], [-4.36, -11.38, 36.63], [-1.62, -0.31, 34.45], [-5.73, -10.59, 33.27], [-4.36, -11.37, 32.14]], "largest_force_eV_per_A": 0.047}, "notes_on_the_results": {"warnings": ["The joined cell has rearranged, moving an atom of In in InGaAs₂ by 1.9 Å, and another search could end elsewhere."]}, "run_times": ["structure search with the learned potential PET-MAD and D3 (216 atoms): 391 s on 16 vCPUs (AMD EPYC).", "r²SCAN+rVV10 potentials and edges of a bulk crystal in our DFT code (4 atoms): 6 s on 16 vCPUs (AMD EPYC).", "HSE06 band edges of a bulk crystal in our DFT code (4 atoms): 7 s on 16 vCPUs (AMD EPYC).", "r²SCAN+rVV10 relaxation of a slab in our DFT code, 5 runs (96 to 216 atoms): 101 to 740 s each on 16 vCPUs (AMD EPYC, Intel Xeon).", "r²SCAN+rVV10 single point of a slab in our DFT code, 2 runs (216 atoms): 296 to 419 s each on 60 vCPUs (AMD EPYC, Intel Xeon).", "r²SCAN+rVV10 single point of a slab in our DFT code, 3 runs (96 to 120 atoms): 186 to 209 s each on 16 vCPUs (AMD EPYC, Intel Xeon)."]}